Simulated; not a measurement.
{"reaction": "Cu(acac)2 + AlH3 → CuH(acac) + AlH2(acac)", "what": "Exchange of ligands in the gas: acac on Cu changes places with H on the Al of AlH3.", "abbreviations": {"acac": "acetylacetonate, C5H7O2"}, "about": "One reaction of two uncharged molecules in the gas. The first is a precursor for atomic layer or chemical vapour deposition, a fragment of one or the product of its earlier exchanges, and the other a co-reactant, etchant, by-product or radical that it may meet. Such reactions run where doses overlap, and are only analogues of those on a surface. The reaction was listed by rule, so the same pair may react faster in another way, and its molecules may never have been made. Each is taken as a monomer, though some, such as BH3 and many of Al's, dimerise. Formulas show which atoms are joined, and no multiple bonds.", "method": {"program": "PySCF 2.15.1, in Gaussian basis sets with density fitting. Elements beyond Kr have scalar-relativistic core potentials, and lighter ones no relativity.", "search": "The learned potential OrbMol-v2 searched each molecule's shapes, conformers and spins. It sought the path from random guesses with the bonds half made, and by drawing the free molecules together, and followed each saddle down on both sides. Isomers of one complex are taken to interconvert freely.", "structures": "The lowest few forms of each molecule and the lowest path's saddles were relaxed in ωB97X-D3(BJ), in def2-TZVP with def2-SVP on C and H. So were that path's intermediates, and the reactants' complex and the deepest one where the potential binds them by over 34 kJ/mol, in one whole spin. That functional also gave the harmonic vibrations (by finite differences), the dipoles, the Mayer bond orders and the Hirshfeld charges, whose free atoms are spherical, spin-restricted Hartree–Fock ones.", "energies": "Single points on those structures in def2-TZVPD, with no counterpoise correction. ωB97M-V is the main method, and each molecule has the spin that is lowest in it. Open shells are unrestricted, and so is a singlet saddle, pair's complex or molecule with a partly filled d shell, where ωB97X-D3(BJ) finds that lower. Those states were tested for stability only in that functional, from which the others start. The d⁰ molecules of Cr, Ru and Os were tested too, unless a doubt says otherwise, but are taken as open shells only where all four functionals prefer that by 8 kJ/mol or more, since exact exchange favours it. Other singlet molecules are restricted and untested. r²SCAN has no exact exchange, and usually puts barriers too low. Spin–orbit coupling is left out, but for the levels of free O, OH and halogen atoms, which are from separate first-order PBE0 runs in our DFT code.", "thermal_terms": "Ideal gases at 1 bar, of rigid rotors with unscaled harmonic vibrations, each in one conformer. The entropy of modes under about 100 cm⁻¹ is damped by Grimme's formula. All the methods share these terms.", "rates": "Transition-state theory from the free reactants over each saddle, with Eckart's tunnelling. That is in series with their meeting, as hard spheres 5 Å across, and with the products' parting, by detailed balance with such a meeting (or for a single product, with its falling apart at kT/h). They're forward rates, in the limit of high pressure, with any complex in a steady state. An error of 10 kJ/mol changes one eightfold at 300 °C. The shared entropies' error can be tenfold too, and isn't in the spread."}, "known_errors": ["Against measurements on small molecules, ωB97M-V missed three of our five marks. Its reaction enthalpies are off by 7 kJ/mol on average (8%) in 27 cases with no transition metal, which passed, and by 20 (24%) in 14 with one, which missed. Its 16 rates of abstraction are off threefold on average, which passed. Its 12 other rates are off twentyfold, and their changes between like cases by 106%, which missed. The worst are its only two of transition metals: Ti(NMe2)4 with NH3 is ten million times too slow, for no known reason, and Fe(CO)4 with H2, which changes spin, 20,000 times too fast. Its 20 activation energies are off by 7 kJ/mol (42%), which missed. In that order CCSD(T), which lacks that Ti case, is off by 6%, 16%, elevenfold, eightfold and 21%. Four more cases have no calculated rate. Nearly all the rates are of silanes and germanes, and none is of Mo, W, Ru, Rh or Ir, nor of an exchange between centres, a silylation, an addition to an oxo or a transfer of O.", "In 47 random cases with a rate, most of them small, a separate search from other random starts gave one over ten times higher in 1 (2%), by 300,000 times, and over ten times lower in 2.", "DFT refines only the potential's lowest saddle for a stage, unless that fails. "], "molecules": {"Cu(acac)2": {"spin": "doublet", "reacting_bonds": ["Cu–O 1.92 Å, order 0.58; summed over that group's 2 donor atoms, 1.16"], "charges_e": ["Cu +0.65"], "dipole_D": 0.0, "symmetry_number": 4}, "AlH3": {"spin": "singlet", "reacting_bonds": ["Al–H 1.59 Å, order 0.95"], "charges_e": ["Al +0.49"], "dipole_D": 0.0, "symmetry_number": 6}, "CuH(acac)": {"spin": "doublet", "reacting_bonds": ["Cu–H 1.50 Å, order 0.94"], "charges_e": ["Cu +0.52"], "dipole_D": 3.43, "symmetry_number": 1}, "AlH2(acac)": {"spin": "singlet", "reacting_bonds": ["Al–O 1.84 Å, order 0.69; summed over that group's 2 donor atoms, 1.38"], "charges_e": ["Al +0.41"], "dipole_D": 5.37, "symmetry_number": 2}}, "reaction_enthalpy_at_298_K_kJ_mol": {"ωB97M-V": -111.4, "PW6B95-D3(BJ)": -109.9, "PBE0-D3(BJ)": -108.9, "r²SCAN-D4": -110.2, "range": "2.5 kJ/mol, 2% of their mean size", "signs": "agree"}, "of_which_zero_point_kJ_mol": 7.8, "reaction_entropy_at_298_K_J_mol_K": 31.9, "ωB97M-V_reaction_free_energy_at_1_bar_kJ_mol": {"100 °C": -123.9, "200 °C": -128.0, "300 °C": -132.1, "400 °C": -136.3}, "paths": [{"whole_spin": "doublet", "tries": 328, "path": "The lowest that one search found. A lower one may exist.", "another_search": "Those tries were in two searches, and the other's path is 0.0 powers of ten slower at 300 °C in ωB97M-V.", "stages": [{"saddle_between": "the reactants' complex and an intermediate with both the old and the new bonds, by descents on the potential, whose saddle is like this one", "imaginary_mode_cm-1": "63i", "enthalpy_over_the_free_reactants_at_298_K_kJ_mol": {"ωB97M-V": -105.6, "PW6B95-D3(BJ)": -106.4, "PBE0-D3(BJ)": -106.2, "r²SCAN-D4": -110.6, "range": "5.0 kJ/mol, 5% of their mean size", "signs": "agree"}, "of_which_zero_point_kJ_mol": 10.1, "entropy_at_298_K_J_mol_K": -155.6, "parting": ["Cu–O 1.96 Å, order 0.50; summed over that group's 2 donor atoms, 0.74", "Al–H 1.66 Å, order 0.69"], "forming": ["Cu–H 1.89 Å, order 0.30", "Al–O 1.88 Å, order 0.54"], "other_bonds_between_the_two": ["Cu–Al 2.74 Å, order 0.16"], "charge_on_the_first_reactants_atoms_e": 0.27, "spin_on_them": 0.98, "structure_Å": "Cu 0.00 0.00 0.00; C 1.35 -0.77 3.98; H 1.88 -1.72 4.11; H 2.09 0.04 3.86; H 0.74 -0.59 4.87; C 0.49 -0.87 2.74; O 0.92 -0.31 1.71; C -0.72 -1.64 2.84; H -0.99 -2.00 3.83; C -1.49 -2.04 1.77; C -2.66 -2.96 1.94; H -2.85 -3.21 2.99; H -2.45 -3.89 1.38; H -3.55 -2.50 1.49; O -1.25 -1.67 0.53; C -2.20 1.32 -3.31; H -3.21 1.14 -2.93; H -1.93 0.46 -3.95; H -2.19 2.24 -3.91; C -1.24 1.38 -2.15; O -1.21 0.33 -1.43; C -0.46 2.53 -1.93; H -0.58 3.36 -2.62; C 0.41 2.69 -0.85; C 1.14 4.00 -0.66; H 0.89 4.41 0.33; H 0.89 4.74 -1.44; H 2.22 3.81 -0.67; O 0.67 1.81 0.03; Al -0.21 -2.65 -0.69; H 0.44 -3.81 0.20; H -1.06 -3.04 -1.97; H 0.84 -1.40 -0.96"}, {"saddle_between": "an intermediate with both the old and the new bonds and the products' complex, by descents on the potential, whose saddle is like this one", "imaginary_mode_cm-1": "77i", "enthalpy_over_the_free_reactants_at_298_K_kJ_mol": {"ωB97M-V": -114.1, "PW6B95-D3(BJ)": -120.6, "PBE0-D3(BJ)": -117.9, "r²SCAN-D4": -123.0, "range": "8.9 kJ/mol, 7% of their mean size", "signs": "agree"}, "of_which_zero_point_kJ_mol": 11.8, "entropy_at_298_K_J_mol_K": -152.9, "parting": ["Cu–O 1.97 Å, order 0.37", "Al–H 1.76 Å, order 0.38"], "forming": ["Cu–H 1.60 Å, order 0.57", "Al–O 1.85 Å, order 0.68; summed over that group's 2 donor atoms, 0.85"], "other_bonds_between_the_two": ["Cu–Al 2.77 Å, order 0.28"], "charge_on_the_first_reactants_atoms_e": 0.23, "spin_on_them": 0.87, "structure_Å": "Cu 0.00 0.00 0.00; C -3.96 -1.08 0.93; H -4.45 -2.03 1.16; H -4.44 -0.61 0.06; H -4.08 -0.39 1.78; C -2.48 -1.24 0.64; O -1.87 -0.15 0.38; C -1.90 -2.52 0.67; H -2.55 -3.36 0.92; C -0.55 -2.78 0.41; C -0.03 -4.19 0.46; H -0.81 -4.92 0.73; H 0.38 -4.46 -0.53; H 0.79 -4.25 1.18; O 0.32 -1.89 0.11; C 3.99 0.53 3.17; H 4.80 -0.22 3.18; H 3.28 0.31 3.98; H 4.41 1.53 3.37; C 3.25 0.56 1.87; O 2.27 1.39 1.83; C 3.62 -0.30 0.82; H 4.48 -0.95 0.97; C 2.87 -0.41 -0.36; C 3.25 -1.42 -1.41; H 2.42 -2.14 -1.49; H 4.18 -1.95 -1.18; H 3.34 -0.91 -2.38; O 1.85 0.32 -0.61; Al 1.41 2.34 0.49; H -0.12 1.59 0.02; H 2.33 2.92 -0.67; H 0.67 3.43 1.40"}], "lowest_complexes_found": [{"what": "the products' complex", "enthalpy_over_the_free_reactants_at_298_K_kJ_mol": {"ωB97M-V": -210.6, "PW6B95-D3(BJ)": -211.5, "PBE0-D3(BJ)": -207.7, "r²SCAN-D4": -212.5, "range": "4.8 kJ/mol, 2% of their mean size", "signs": "agree"}, "entropy_at_298_K_J_mol_K": -139.6, "parting": ["Cu–O 3.75 Å, order 0.00", "Al–H 3.92 Å, order 0.00"], "forming": ["Cu–H 1.52 Å, order 0.92", "Al–O 1.84 Å, order 0.71; summed over that group's 2 donor atoms, 1.33"], "other_bonds_between_the_two": ["Cu–Al 2.77 Å, order 0.25", "Cu–H 1.67 Å, order 0.43", "O–Al 1.93 Å, order 0.46"], "charge_on_the_first_reactants_atoms_e": 0.18, "spin_on_them": 0.66}, {"what": "an intermediate with both the old and the new bonds", "enthalpy_over_the_free_reactants_at_298_K_kJ_mol": {"ωB97M-V": -124.9, "PW6B95-D3(BJ)": -128.1, "PBE0-D3(BJ)": -126.4, "r²SCAN-D4": -131.1, "range": "6.2 kJ/mol, 5% of their mean size", "signs": "agree"}, "entropy_at_298_K_J_mol_K": -143.0, "parting": ["Cu–O 1.98 Å, order 0.47; summed over that group's 2 donor atoms, 0.54", "Al–H 1.71 Å, order 0.46"], "forming": ["Cu–H 1.66 Å, order 0.51", "Al–O 1.83 Å, order 0.68"], "other_bonds_between_the_two": ["Cu–Al 2.68 Å, order 0.27"], "charge_on_the_first_reactants_atoms_e": 0.19, "spin_on_them": 0.89}, {"what": "the reactants' complex", "enthalpy_over_the_free_reactants_at_298_K_kJ_mol": {"ωB97M-V": -108.5, "PW6B95-D3(BJ)": -109.8, "PBE0-D3(BJ)": -108.9, "r²SCAN-D4": -112.2, "range": "3.7 kJ/mol, 3% of their mean size", "signs": "agree"}, "entropy_at_298_K_J_mol_K": -140.2, "parting": ["Cu–O 1.97 Å, order 0.51; summed over that group's 2 donor atoms, 0.87", "Al–H 1.64 Å, order 0.80"], "forming": ["Cu–H 2.10 Å, order 0.17", "Al–O 1.91 Å, order 0.48"], "charge_on_the_first_reactants_atoms_e": 0.29, "spin_on_them": 1.0}]}], "rates": {"°C": [100, 200, 300, 400], "log10_rate_constant_cm3_per_molecule_and_s": {"ωB97M-V": [-9.4, -9.3, -9.3, -9.2], "PW6B95-D3(BJ)": [-9.4, -9.3, -9.3, -9.2], "PBE0-D3(BJ)": [-9.4, -9.3, -9.3, -9.2], "r²SCAN-D4": [-9.4, -9.3, -9.3, -9.2], "range": [0.0, 0.0, 0.0, 0.0]}, "ωB97M-V_log10_chance_per_collision": [0.0, 0.0, 0.0, 0.0], "ωB97M-V_limited_at_300_°C_by": "the reactants' meeting, so this is only a ceiling, and the need to line up can make the real rate far lower", "ωB97M-V_tunnelling_factor_at_the_highest_saddle": [1.0, 1.0, 1.0, 1.0]}, "doubts": ["Some of these results are doubtful; see the notes after them."], "notes_on_the_results": {"doubts": ["Only one of the two searches found the lowest saddle, and it found no other near it. So this pair's saddles are easily missed, and a far lower one may exist.", "Its highest saddle lies below the free reactants in electronic energy, where transition-state theory overstates the rate. No barrier was sought on the way into the complex before it."]}, "run_times": ["search over shapes, conformers and spins, with the learned potential OrbMol-v2 (29 atoms): 70 s on 16 vCPUs (Intel Xeon).", "ωB97X-D3(BJ) relaxations and vibrations, and single points in four functionals, in PySCF (29 atoms): 5,651 s on 16 vCPUs (AMD EPYC).", "search over shapes, conformers and spins, with the learned potential OrbMol-v2, 3 runs (4 to 17 atoms): 13 to 54 s each on 4 vCPUs (AMD EPYC, Intel Xeon).", "ωB97X-D3(BJ) relaxations and vibrations, and single points in four functionals, in PySCF (4 atoms): 15 s on 4 vCPUs (AMD EPYC).", "ωB97X-D3(BJ) relaxations and vibrations, and single points in four functionals, in PySCF, 2 runs (16 to 17 atoms): 460 to 1,817 s each on 8 vCPUs (AMD EPYC).", "search for a reaction's path, with the learned potential OrbMol-v2, 2 runs (33 atoms): 2,201 to 4,040 s each on 16 vCPUs (AMD EPYC).", "ωB97X-D3(BJ) saddle search and vibrations, and single points in four functionals, in PySCF, 3 runs (33 atoms): 5,391 to 10,454 s each on 32 vCPUs (AMD EPYC).", "ωB97X-D3(BJ) relaxation of a complex, its vibrations, and single points in four functionals, in PySCF, 5 runs (33 atoms): 6,137 to 8,376 s each on 32 vCPUs (AMD EPYC, Intel Xeon)."]}